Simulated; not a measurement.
{"material": "I4₁/amd LuVO₄(100) on Fm-3m GeTe(111)", "family": "junctions of semiconductors and insulators", "design": {"substrate": "GeTe Fm-3m", "film": "LuVO4", "fit": 1}, "method": "One abrupt interface between two stoichiometric slabs in vacuum, at 0 K, with the film strained to the substrate. Indices are on the axes of each space group's standard setting. Each crystal was relaxed beforehand in r²SCAN+rVV10 in VASP. The learned potential PET-MAD ranked its faces and endings, and with D3 chose the arrangement, and but for magnetic metals and some other magnets set the film's thinning and inner displacements and each slab's far face, which DFT holds as they are. r²SCAN+rVV10 in our DFT code (PAW, 480 eV, dipole correction) relaxed up to 6 Å on each side of the interface, and the same atoms of each slab alone, for up to three pairs of endings. The values are those of the pair with the highest work of separation less the cost of its two cuts, which is the potential's less what the bare slabs gain in DFT. Band edges are those of the unstrained bulk crystals in HSE06, plus any spin–orbit shift from r²SCAN in VASP, lined up by the atoms' potentials in each slab's middle, and followed to the interface along any field there.", "check_against_measurements": {"summary": "The valence offsets were compared with published measurements on 103 pairs, whatever face was measured, and the conduction offsets on 40, many of them derived from measured gaps. They were 0.91 and 0.93 eV off (root mean square). Half of the valence offsets were within 0.38 eV, but 19 missed by over 1 eV, and the worst by 3.9 eV. Sorted afterwards, those with a face that is said to be made neutral by a partly filled plane, or with a warning of a field, did no better than predicting no change, and those with a gap of over 6 eV were about 1.2 eV off. The work and the dipole are unchecked. About a fifth of the library was added after this comparison: most of its magnets, ordered alloys and semimetals, every crystal of over 24 atoms, and those with Pr, Nd or a noble gas.", "properties": {"valence offset": {"bar": "missed, with a mean error in a change of 0.92 eV, against a bar of 0.35 and 1.76 for predicting no change", "least_change_taken_as_resolved": "0.95 eV"}, "conduction offset": {"bar": "missed, with a mean error in a change of 0.70 eV, against a bar of 0.35 and 1.42 for predicting no change", "least_change_taken_as_resolved": "0.95 eV"}}}, "known_limit": "Where our DFT code holds a lanthanide's 4f shell in the core, it uses pslibrary's PAW files with an added f projector. That projector was set by agreement with VASP, so a repeat in VASP isn't wholly independent. Our DFT code often warns that a k-mesh, which is shifted off Γ, lacks the crystal's symmetry. For 107 bulk crystals with that warning, the HSE06 gaps were within 0.1 eV of VASP's. Its effect on the slabs is untested.", "warnings": ["Spin–orbit coupling may close or invert GeTe's gap, which these edges don't allow for, so they may be out by a few tenths of an eV.", "The 4f electrons of Lu are held in the core, as for a trivalent atom, by pslibrary's PAW files with an added f projector that was set by agreement with VASP.", "Nothing tests how far the two crystals would react in time, or whether this interface could be grown. Other faces, endings or oxygen contents can give very different values."], "caution": "Some of these results are doubtful; see the notes after them.", "substrate": {"formula": "GeTe", "space_group": "Fm-3m", "lattice_lengths_A": [5.945, 5.945, 5.945], "face": "(111)", "cells_in_the_ending": 2, "outer_planes_before_relaxing": "Ge, Te₂ at 1.7 Å", "on_the_relaxed_bare_face": "each element's outermost atom lies at a depth of 0.0 Å for Ge and 1.3 Å for Te", "hse06_gap_eV": 0.28, "r2scan_rvv10_gap_without_spin_orbit_coupling_eV": 0.12, "spin_orbit_coupling_included": true, "bare_ionisation_energy_eV": 4.43, "bare_electron_affinity_eV": 4.15}, "film": {"formula": "LuVO4", "space_group": "I4_1/amd", "lattice_lengths_A": [6.945, 6.945, 6.195], "face": "(100)", "cells_in_the_ending": 1, "outer_planes_before_relaxing": "O₂, Lu₂V₂O₄ at 1.3 Å, O₂ at 2.6 Å", "on_the_relaxed_bare_face": "each element's outermost atom lies at a depth of 0.0 Å for O, 1.2 Å for V and 1.3 Å for Lu", "note": "The lattice lengths are the unstrained crystal's, and the bare levels the strained film's.", "hse06_gap_eV": 4.42, "r2scan_rvv10_gap_without_spin_orbit_coupling_eV": 3.26, "spin_orbit_coupling_included": true, "bare_ionisation_energy_eV": 8.62, "bare_electron_affinity_eV": 4.2}, "fit": "2 cells of LuVO₄(100) on 6 of GeTe(111), with [010] along [1-21], in 91.8 Å² and 228 atoms; the film is strained by +4.8% and +1.8% in the plane and −1.5% along its normal", "values": {"valence_offset_eV": -4.27, "conduction_offset_eV": -0.13, "work_of_separation_J_per_m2": 0.31, "shortest_distance_across_A": 2.04, "interface_dipole_eV": -0.08, "alignment": "between types I and II, as the two conduction edges are nearly level"}, "standard_errors": {"valence_offset_eV": 0.2, "conduction_offset_eV": 0.2, "interface_dipole_eV": 0.2}, "definitions": {"valence_offset_eV": "The film's valence edge less the substrate's.", "conduction_offset_eV": "The film's conduction edge less the substrate's.", "work_of_separation_J_per_m2": "The energy to part the interface into two relaxed slabs, with the film still strained.", "shortest_distance_across_A": "The shortest distance between an atom of the substrate and one of the film.", "interface_dipole_eV": "How far joining raises the film's levels against the substrate's, from where a common vacuum level puts them.", "standard_errors": "Rough allowances for tied endings, a field in a slab, charge in r²SCAN's bands or a semimetal's gap on the k-mesh. They aren't statistical, and leave out the method's own error."}, "search": ["the learned potential PET-MAD, with D3's dispersion, relaxed 32 placings, and has a work of separation of 0.39 J/m² for this one", "GeTe(111) is made neutral by a partly filled outer plane, and ends, before relaxing and in 2 cells of its face, in Ge, Te₂ at 1.7 Å", "LuVO₄ ends, before relaxing and in one cell of its face, in O₂, Lu₂V₂O₄ at 1.3 Å, O₂ at 2.6 Å"], "other_endings": [], "bonding": "shortest distance across 2.04 Å (O–Ge, the film's atom first); contacts within 1.17 times their covalent radii and 0.7 Å of both atoms' shortest: O–Ge 1.1 per nm² at 2.04 Å, Lu–Ge 1.1 per nm² at 3.27 Å", "structure": {"cell_A": [[0.0, 7.281, 0.0], [-12.611, 0.0, 0.0], [0.0, 0.0, 60.48]], "symbols": "Ge Te Te Ge Ge Te Te Ge Ge Te Te Ge Ge Te Te Ge Ge Te Te Ge Ge Te Te Ge Ge Te Te Ge Ge Te Te Ge Ge Te Te Ge Ge Te Te Ge Ge Te Te Ge Ge Te Te Ge Ge Te Te Ge Ge Te Te Ge Ge Te Te Ge Ge Te Te Ge Ge Te Te Ge Ge Te Te Ge Ge Te Te Ge Ge Te Te Ge Ge Te Te Ge O O Lu Lu V V O O O O O O O O Lu Lu V V O O O O O O O O Lu Lu V V O O O O O O O O Lu Lu V V O O O O O O O O Lu Lu V V O O O O O O O O Lu Lu V V O O O O O O O O Lu Lu V V O O O O O O O O Lu Lu V V O O O O O O O O Lu Lu V V O O O O O O O O Lu Lu V V O O O O O O O O Lu Lu V V O O O O O O O O Lu Lu V V O O O O O O", "substrate_atoms": 84, "positions_from_the_learned_potential_A": [[-6.29, 6.06, 7.74], [-8.39, 4.82, 9.11], [-6.3, 1.15, 9.13], [-8.4, 0.04, 10.66], [-6.3, 3.71, 11.18], [-6.3, 6.01, 12.73], [-8.4, 2.41, 12.65], [-6.31, 1.21, 14.41], [-4.2, 4.85, 14.41], [-8.41, 7.28, 16.13], [-6.31, 3.64, 16.13], [-8.41, 2.43, 17.85], [-6.31, 6.07, 17.85], [-6.31, 1.21, 19.56], [-4.2, 4.85, 19.56], [-6.31, 3.64, 21.28], [-8.41, 7.28, 21.28], [-8.41, 2.43, 22.99], [-6.31, 6.07, 22.99], [-8.41, 4.85, 24.71], [-6.31, 1.21, 24.71], [-6.31, 3.69, 26.36], [-8.35, 0.06, 26.39], [-6.3, 6.01, 27.85], [-8.4, 2.32, 28.46], [-8.31, 4.77, 30.25], [-6.31, 1.15, 29.99], [-6.21, 3.45, 31.36], [-2.09, 6.06, 7.74], [-4.19, 4.82, 9.11], [-2.1, 1.15, 9.13], [-4.2, 0.04, 10.66], [-2.1, 3.71, 11.18], [-2.1, 6.01, 12.73], [-4.2, 2.41, 12.65], [-2.1, 1.21, 14.41], [-0.0, 4.85, 14.41], [-4.2, 7.28, 16.13], [-2.1, 3.64, 16.13], [-4.2, 2.43, 17.85], [-2.1, 6.07, 17.85], [-2.1, 1.21, 19.56], [-0.0, 4.85, 19.56], [-2.1, 3.64, 21.28], [-4.2, 7.28, 21.28], [-4.2, 2.43, 22.99], [-2.1, 6.07, 22.99], [-4.2, 4.85, 24.71], [-2.1, 1.21, 24.71], [-2.12, 3.69, 26.38], [-4.29, 0.05, 26.42], [-1.96, 5.94, 28.05], [-4.21, 2.33, 28.42], [-4.34, 4.89, 30.03], [-2.12, 1.28, 30.01], [-2.26, 3.67, 31.34], [-10.49, 6.06, 7.74], [-12.6, 4.82, 9.11], [-10.5, 1.15, 9.13], [-12.6, 0.04, 10.66], [-10.5, 3.71, 11.18], [-10.51, 6.01, 12.73], [-12.61, 2.41, 12.65], [-10.51, 1.21, 14.41], [-8.41, 4.85, 14.41], [0.0, 7.28, 16.13], [-10.51, 3.64, 16.13], [0.0, 2.43, 17.85], [-10.51, 6.07, 17.85], [-10.51, 1.21, 19.56], [-8.41, 4.85, 19.56], [-10.51, 3.64, 21.28], [0.0, 7.28, 21.28], [0.0, 2.43, 22.99], [-10.51, 6.07, 22.99], [0.0, 4.85, 24.71], [-10.51, 1.21, 24.71], [-10.5, 3.69, 26.36], [-12.6, 7.26, 26.44], [-10.65, 5.93, 28.0], [-12.6, 2.47, 28.55], [-12.58, 5.06, 29.84], [-10.5, 1.24, 30.04], [-10.41, 3.53, 31.47], [-5.64, 2.95, 52.74], [-6.4, 6.59, 52.74], [-1.99, 6.59, 51.43], [-3.74, 2.95, 51.43], [-0.52, 2.95, 51.57], [-5.2, 6.59, 51.58], [-1.64, 1.62, 51.62], [-4.08, 0.63, 51.62], [-1.64, 4.27, 51.61], [-4.09, 5.26, 51.61], [-6.31, 6.59, 50.21], [-5.72, 2.94, 50.21], [-2.53, 6.59, 49.33], [-3.2, 2.94, 49.33], [-5.21, 2.96, 48.08], [-0.52, 6.59, 48.08], [-3.69, 6.59, 48.05], [-2.04, 2.95, 48.05], [-4.75, 5.25, 48.07], [-0.98, 4.28, 48.07], [-4.75, 0.64, 48.06], [-0.98, 1.61, 48.06], [-3.14, 2.95, 46.73], [-2.59, 6.59, 46.73], [-5.75, 2.95, 45.94], [-6.29, 6.59, 45.94], [-2.02, 6.59, 44.62], [-3.71, 2.95, 44.62], [-0.54, 2.95, 44.62], [-5.19, 6.59, 44.62], [-1.56, 1.58, 44.63], [-4.17, 0.68, 44.63], [-1.56, 4.32, 44.62], [-4.18, 5.21, 44.62], [-6.3, 6.59, 43.31], [-5.74, 2.95, 43.31], [-2.6, 6.59, 42.52], [-3.13, 2.95, 42.52], [-5.17, 2.95, 41.2], [-0.56, 6.59, 41.2], [-3.7, 6.59, 41.2], [-2.04, 2.95, 41.2], [-4.71, 5.22, 41.2], [-1.02, 4.32, 41.2], [-4.71, 0.68, 41.2], [-1.03, 1.57, 41.2], [-3.14, 2.95, 39.89], [-2.59, 6.59, 39.89], [-5.75, 2.95, 39.1], [-6.29, 6.59, 39.09], [-2.06, 6.59, 37.77], [-3.69, 2.95, 37.79], [-0.55, 2.94, 37.79], [-5.19, 6.59, 37.78], [-1.6, 1.61, 37.75], [-4.13, 0.64, 37.75], [-1.61, 4.27, 37.74], [-4.14, 5.25, 37.75], [-6.35, 6.59, 36.49], [-5.68, 2.96, 36.48], [-2.57, 6.57, 35.58], [-3.17, 2.9, 35.6], [-5.17, 2.96, 34.36], [-0.56, 6.53, 34.4], [-3.66, 6.56, 34.21], [-2.02, 2.9, 34.33], [-4.8, 5.24, 34.2], [-0.92, 4.21, 34.29], [-4.75, 0.63, 34.15], [-0.95, 1.56, 34.26], [-3.17, 2.97, 33.01], [-2.45, 6.49, 33.05], [-11.94, 2.95, 52.74], [-0.09, 6.59, 52.74], [-8.29, 6.59, 51.43], [-10.04, 2.95, 51.43], [-6.83, 2.95, 51.57], [-11.51, 6.59, 51.58], [-7.95, 1.62, 51.62], [-10.39, 0.63, 51.62], [-7.95, 4.27, 51.61], [-10.39, 5.26, 51.61], [-0.01, 6.59, 50.21], [-12.02, 2.94, 50.21], [-8.83, 6.59, 49.33], [-9.51, 2.94, 49.33], [-11.51, 2.96, 48.08], [-6.82, 6.59, 48.08], [-9.99, 6.59, 48.05], [-8.35, 2.95, 48.05], [-11.05, 5.25, 48.07], [-7.29, 4.28, 48.07], [-11.05, 0.64, 48.06], [-7.29, 1.61, 48.06], [-9.45, 2.95, 46.73], [-8.89, 6.59, 46.73], [-12.06, 2.95, 45.94], [-12.59, 6.59, 45.94], [-8.32, 6.59, 44.62], [-10.02, 2.95, 44.62], [-6.85, 2.95, 44.62], [-11.49, 6.59, 44.62], [-7.86, 1.58, 44.63], [-10.48, 0.68, 44.63], [-7.86, 4.32, 44.62], [-10.48, 5.21, 44.62], [-12.6, 6.59, 43.31], [-12.05, 2.95, 43.31], [-8.9, 6.59, 42.52], [-9.44, 2.95, 42.52], [-11.48, 2.95, 41.2], [-6.86, 6.59, 41.2], [-10.0, 6.59, 41.2], [-8.34, 2.95, 41.2], [-11.02, 5.22, 41.2], [-7.32, 4.32, 41.2], [-11.02, 0.68, 41.2], [-7.33, 1.57, 41.2], [-9.45, 2.95, 39.89], [-8.89, 6.59, 39.89], [-12.06, 2.95, 39.1], [-12.59, 6.59, 39.09], [-8.36, 6.6, 37.78], [-9.99, 2.95, 37.8], [-6.84, 2.95, 37.77], [-11.5, 6.58, 37.78], [-7.9, 1.62, 37.74], [-10.44, 0.64, 37.75], [-7.91, 4.28, 37.74], [-10.44, 5.25, 37.75], [-0.05, 6.57, 36.49], [-12.0, 2.94, 36.49], [-8.88, 6.62, 35.6], [-9.5, 2.92, 35.61], [-11.46, 2.91, 34.43], [-6.86, 6.62, 34.41], [-9.96, 6.59, 34.24], [-8.31, 2.93, 34.35], [-11.05, 5.23, 34.21], [-7.3, 4.29, 34.34], [-11.11, 0.62, 34.18], [-7.19, 1.63, 34.34], [-9.43, 2.83, 33.03], [-8.76, 6.61, 33.08]], "relaxed_positions_A": [[-6.29, 6.06, 7.74], [-8.39, 4.82, 9.11], [-6.3, 1.15, 9.13], [-8.4, 0.04, 10.66], [-6.3, 3.71, 11.18], [-6.3, 6.01, 12.73], [-8.4, 2.41, 12.65], [-6.31, 1.21, 14.41], [-4.2, 4.85, 14.41], [-8.41, 7.28, 16.13], [-6.31, 3.64, 16.13], [-8.41, 2.43, 17.85], [-6.31, 6.07, 17.85], [-6.31, 1.21, 19.56], [-4.2, 4.85, 19.56], [-6.31, 3.64, 21.28], [-8.41, 7.28, 21.28], [-8.41, 2.43, 22.99], [-6.31, 6.07, 22.99], [-8.41, 4.85, 24.71], [-6.31, 1.21, 24.71], [-6.32, 3.66, 26.39], [-8.39, 0.05, 26.44], [-6.27, 6.03, 27.86], [-8.39, 2.33, 28.42], [-8.33, 4.78, 30.16], [-6.29, 1.15, 29.95], [-6.2, 3.46, 31.29], [-2.09, 6.06, 7.74], [-4.19, 4.82, 9.11], [-2.1, 1.15, 9.13], [-4.2, 0.04, 10.66], [-2.1, 3.71, 11.18], [-2.1, 6.01, 12.73], [-4.2, 2.41, 12.65], [-2.1, 1.21, 14.41], [0.0, 4.85, 14.41], [-4.2, 7.28, 16.13], [-2.1, 3.64, 16.13], [-4.2, 2.43, 17.85], [-2.1, 6.07, 17.85], [-2.1, 1.21, 19.56], [0.0, 4.85, 19.56], [-2.1, 3.64, 21.28], [-4.2, 7.28, 21.28], [-4.2, 2.43, 22.99], [-2.1, 6.07, 22.99], [-4.2, 4.85, 24.71], [-2.1, 1.21, 24.71], [-2.13, 3.67, 26.4], [-4.25, 0.04, 26.43], [-1.96, 6.0, 27.98], [-4.19, 2.33, 28.37], [-4.31, 4.9, 29.95], [-2.1, 1.27, 29.96], [-2.15, 3.72, 31.15], [-10.49, 6.06, 7.74], [-12.6, 4.82, 9.11], [-10.5, 1.15, 9.13], [-12.6, 0.04, 10.66], [-10.5, 3.71, 11.18], [-10.51, 6.01, 12.73], [-12.61, 2.41, 12.65], [-10.51, 1.21, 14.41], [-8.41, 4.85, 14.41], [0.0, 7.28, 16.13], [-10.51, 3.64, 16.13], [0.0, 2.43, 17.85], [-10.51, 6.07, 17.85], [-10.51, 1.21, 19.56], [-8.41, 4.85, 19.56], [-10.51, 3.64, 21.28], [0.0, 7.28, 21.28], [0.0, 2.43, 22.99], [-10.51, 6.07, 22.99], [0.0, 4.85, 24.71], [-10.51, 1.21, 24.71], [-10.48, 3.67, 26.4], [-12.6, 7.32, 26.43], [-10.61, 5.99, 27.93], [-12.6, 2.44, 28.46], [-12.59, 5.05, 29.76], [-10.51, 1.22, 29.98], [-10.45, 3.53, 31.37], [-5.64, 2.94, 52.68], [-6.4, 6.58, 52.68], [-1.99, 6.58, 51.37], [-3.74, 2.94, 51.37], [-0.52, 2.94, 51.52], [-5.21, 6.58, 51.52], [-1.64, 1.61, 51.56], [-4.09, 0.63, 51.56], [-1.65, 4.26, 51.55], [-4.09, 5.25, 51.56], [-6.32, 6.58, 50.15], [-5.72, 2.94, 50.15], [-2.53, 6.58, 49.27], [-3.2, 2.94, 49.27], [-5.21, 2.95, 48.02], [-0.52, 6.58, 48.02], [-3.69, 6.58, 47.99], [-2.05, 2.94, 47.99], [-4.75, 5.24, 48.01], [-0.98, 4.28, 48.01], [-4.75, 0.63, 48.0], [-0.99, 1.6, 48.0], [-3.15, 2.94, 46.67], [-2.59, 6.58, 46.67], [-5.76, 2.94, 45.88], [-6.29, 6.58, 45.88], [-2.02, 6.58, 44.56], [-3.72, 2.94, 44.56], [-0.55, 2.94, 44.56], [-5.19, 6.58, 44.56], [-1.56, 1.57, 44.57], [-4.18, 0.68, 44.57], [-1.56, 4.32, 44.56], [-4.18, 5.2, 44.56], [-6.3, 6.58, 43.25], [-5.75, 2.94, 43.25], [-2.6, 6.58, 42.46], [-3.14, 2.94, 42.46], [-5.18, 2.94, 41.14], [-0.56, 6.58, 41.14], [-3.7, 6.58, 41.14], [-2.04, 2.94, 41.14], [-4.71, 5.21, 41.14], [-1.02, 4.32, 41.14], [-4.72, 0.68, 41.14], [-1.03, 1.56, 41.14], [-3.15, 2.94, 39.83], [-2.59, 6.58, 39.83], [-5.76, 2.94, 39.04], [-6.29, 6.58, 39.04], [-2.05, 6.58, 37.71], [-3.72, 2.94, 37.73], [-0.56, 2.94, 37.73], [-5.19, 6.58, 37.73], [-1.61, 1.6, 37.72], [-4.13, 0.64, 37.71], [-1.62, 4.27, 37.71], [-4.13, 5.24, 37.71], [-6.37, 6.59, 36.45], [-5.68, 2.95, 36.45], [-2.57, 6.57, 35.58], [-3.19, 2.91, 35.61], [-5.15, 2.93, 34.34], [-0.59, 6.55, 34.37], [-3.67, 6.55, 34.22], [-2.04, 2.89, 34.32], [-4.81, 5.24, 34.2], [-0.92, 4.22, 34.27], [-4.78, 0.62, 34.17], [-0.93, 1.56, 34.26], [-3.2, 2.93, 33.07], [-2.46, 6.51, 33.06], [-11.95, 2.94, 52.68], [-0.09, 6.58, 52.68], [-8.3, 6.58, 51.37], [-10.05, 2.94, 51.37], [-6.83, 2.94, 51.52], [-11.51, 6.58, 51.52], [-7.95, 1.61, 51.56], [-10.39, 0.63, 51.56], [-7.95, 4.26, 51.55], [-10.4, 5.25, 51.56], [-0.01, 6.58, 50.15], [-12.03, 2.94, 50.15], [-8.84, 6.58, 49.27], [-9.51, 2.94, 49.27], [-11.52, 2.95, 48.02], [-6.83, 6.58, 48.02], [-9.99, 6.58, 47.99], [-8.35, 2.94, 47.99], [-11.05, 5.24, 48.01], [-7.29, 4.28, 48.01], [-11.06, 0.63, 48.0], [-7.29, 1.6, 48.0], [-9.45, 2.94, 46.67], [-8.9, 6.58, 46.67], [-12.06, 2.94, 45.88], [-12.6, 6.58, 45.88], [-8.33, 6.58, 44.56], [-10.02, 2.94, 44.56], [-6.85, 2.94, 44.56], [-11.5, 6.58, 44.56], [-7.87, 1.57, 44.57], [-10.48, 0.68, 44.57], [-7.87, 4.32, 44.56], [-10.49, 5.2, 44.56], [-12.6, 6.58, 43.25], [-12.05, 2.94, 43.25], [-8.91, 6.58, 42.46], [-9.44, 2.94, 42.46], [-11.48, 2.94, 41.14], [-6.87, 6.58, 41.14], [-10.0, 6.58, 41.14], [-8.34, 2.94, 41.14], [-11.02, 5.21, 41.14], [-7.33, 4.32, 41.14], [-11.02, 0.68, 41.14], [-7.33, 1.56, 41.14], [-9.45, 2.94, 39.83], [-8.9, 6.58, 39.83], [-12.06, 2.94, 39.04], [-12.6, 6.58, 39.04], [-8.35, 6.59, 37.71], [-10.01, 2.94, 37.72], [-6.86, 2.95, 37.72], [-11.5, 6.58, 37.72], [-7.92, 1.61, 37.7], [-10.44, 0.64, 37.72], [-7.93, 4.28, 37.7], [-10.44, 5.24, 37.71], [-0.07, 6.57, 36.45], [-11.99, 2.94, 36.45], [-8.87, 6.61, 35.6], [-9.52, 2.91, 35.58], [-11.47, 2.92, 34.39], [-6.88, 6.6, 34.38], [-9.97, 6.59, 34.24], [-8.32, 2.93, 34.31], [-11.08, 5.24, 34.21], [-7.29, 4.3, 34.34], [-11.1, 0.63, 34.18], [-7.19, 1.63, 34.31], [-9.43, 2.88, 33.01], [-8.76, 6.59, 33.09]], "largest_force_eV_per_A": 0.028}, "notes_on_the_results": {"warnings": ["GeTe's bare levels, and so the dipole, are those of its partly filled plane, and may be far from a real surface's. So may the line-up, where the crystals hardly bond.", "In the slab of LuVO₄, the elements' potentials have shifted from the bulk's by amounts that differ by 0.57 eV, and their mean places its edges.", "In r²SCAN's narrower gaps the two crystals' bands overlap, so charge that passes between them may make the offsets too small."]}, "run_times": ["structure search with the learned potential PET-MAD and D3 (228 atoms): 774 s on 16 vCPUs (AMD EPYC).", "r²SCAN+rVV10 potentials and edges of a bulk crystal in our DFT code (2 atoms): 3 s on 16 vCPUs (AMD EPYC).", "HSE06 band edges of a bulk crystal in our DFT code (2 atoms): 5 s on 16 vCPUs (AMD EPYC).", "r²SCAN+rVV10 potentials and edges of a bulk crystal in our DFT code (12 atoms): 6 s on 16 vCPUs (AMD EPYC).", "HSE06 band edges of a bulk crystal in our DFT code (12 atoms): 53 s on 16 vCPUs (AMD EPYC).", "r²SCAN+rVV10 relaxation of a slab in our DFT code, 2 runs (144 to 228 atoms): 521 to 5,494 s each on 16 vCPUs (AMD EPYC).", "r²SCAN+rVV10 single point of a slab in our DFT code (228 atoms): 1,069 s on 60 vCPUs (AMD EPYC).", "r²SCAN+rVV10 relaxation of a slab in our DFT code (84 atoms): 164 s on 16 vCPUs (AMD EPYC).", "r²SCAN+rVV10 single point of a slab in our DFT code (84 atoms): 97 s on 16 vCPUs (AMD EPYC).", "r²SCAN+rVV10 single point of a slab in our DFT code (144 atoms): 560 s on 16 vCPUs (Intel Xeon)."]}